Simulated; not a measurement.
{"material": "amorphous Sb₁₈Ge₁₇Te₆₅", "family": "chalcogenide glasses", "design": {"Ge": 17, "As": 0, "Sb": 18, "Si": 0, "Ga": 0, "chalcogens": {"Te": 100}}, "nominal_atomic_percent": {"Sb": 18, "Ge": 17, "Te": 65.0}, "method": "One small cell of this glass, which a learned potential quenched from the melt. r²SCAN-D3 in the DFT code relaxed the atoms without spin, in a cell whose volume the potential had set, and HSE06 was run on the result. A gap lies between a cell's highest filled and lowest empty levels at Γ. The gap without tail states leaves about four orbitals per hundred atoms out of each band. The formation energy is from the elements' crystals, with no correction. The quench is many orders of magnitude faster than any real melt's, and the glass has no hydrogen or pores, so a deposited film may be denser or lighter. This composition may crystallise or unmix when it is really melted. In tests r²SCAN-D3 lowered the potential's resting cells by 20 to 75 meV/atom, so the potential's structures are approximate.", "check_against_measurements": "None of these values has been checked against measurements.", "atoms_in_the_cell": {"Ge": 14, "Sb": 14, "Te": 52}, "shows_crystalline_order": false, "formation_energy_ev_per_atom": 0.019, "r2scan_gap_ev": 0.559, "r2scan_gap_without_tail_states_ev": 0.975, "hse06_gap_ev": 0.792, "hse06_gap_without_tail_states_ev": 1.28, "relaxation": {"converged": true, "steps": 32, "energy_change_ev": -3.241, "largest_force_left_ev_per_angstrom": 0.051}, "structure_from_the_learned_potential": {"cubic_cell_side_angstrom": 13.95, "positions_angstrom": {"Ge": [[6.118, 6.241, 3.752], [1.042, 12.086, 6.062], [5.937, 0.928, 12.364], [2.756, 12.365, 9.541], [1.286, 5.817, 5.07], [0.329, 2.041, 5.425], [10.537, 10.196, 13.103], [12.069, 3.825, 3.11], [10.236, 12.281, 4.81], [11.361, 0.232, 3.484], [3.427, 10.03, 3.651], [6.529, 12.447, 3.158], [4.431, 7.858, 0.614], [2.09, 10.467, 12.827]], "Sb": [[5.956, 2.198, 2.544], [9.981, 7.213, 1.084], [0.56, 10.435, 1.144], [7.509, 7.012, 11.786], [4.141, 4.348, 11.896], [7.479, 2.678, 9.4], [12.612, 4.165, 10.995], [4.286, 8.12, 9.922], [13.511, 1.988, 0.175], [4.577, 4.095, 6.449], [0.48, 6.345, 8.707], [8.768, 4.609, 5.733], [9.415, 13.627, 11.788], [6.933, 9.792, 6.016]], "Te": [[7.726, 12.647, 5.658], [6.933, 12.487, 12.542], [11.142, 2.412, 5.156], [0.325, 9.396, 11.176], [13.284, 12.618, 13.689], [8.15, 9.266, 13.685], [8.126, 0.402, 2.11], [2.913, 11.88, 1.891], [2.869, 6.663, 7.198], [5.824, 5.171, 9.747], [9.45, 8.541, 5.504], [1.343, 8.307, 3.738], [12.862, 6.046, 6.34], [11.869, 6.395, 3.296], [13.282, 10.097, 6.083], [7.17, 9.904, 8.856], [3.566, 11.093, 6.023], [2.82, 1.632, 6.577], [12.316, 8.391, 13.718], [2.346, 12.957, 12.046], [11.395, 11.835, 7.118], [4.001, 4.656, 3.676], [5.781, 5.646, 13.924], [4.685, 1.349, 10.008], [5.703, 8.78, 2.823], [2.06, 9.848, 8.994], [0.295, 4.604, 13.285], [2.446, 6.612, 11.52], [4.261, 1.578, 0.321], [5.295, 12.704, 8.939], [4.572, 0.225, 4.02], [9.755, 5.578, 12.695], [11.358, 8.34, 9.675], [0.844, 13.639, 8.226], [6.509, 6.503, 6.359], [10.018, 4.178, 8.759], [10.715, 12.337, 0.739], [11.11, 1.532, 8.429], [1.925, 7.285, 1.126], [10.628, 11.011, 10.667], [0.726, 3.423, 3.089], [8.051, 2.521, 12.289], [8.851, 7.459, 8.888], [0.118, 13.636, 4.023], [10.111, 10.104, 3.317], [0.713, 3.582, 9.096], [4.645, 9.626, 12.563], [7.015, 2.417, 6.11], [12.393, 1.396, 11.492], [10.941, 2.722, 1.038], [8.192, 4.883, 2.846], [8.822, 13.881, 8.907]]}}, "structure_relaxed_by_dft": {"cubic_cell_side_angstrom": 13.95, "positions_angstrom": {"Ge": [[6.331, 6.078, 3.625], [1.141, 12.019, 6.087], [5.611, 1.038, 12.491], [2.712, 12.327, 9.799], [1.194, 4.242, 5.419], [1.112, 2.041, 6.889], [10.359, 10.198, 12.992], [12.092, 3.772, 2.94], [10.243, 12.453, 4.846], [10.969, 0.438, 3.306], [3.659, 10.5, 3.263], [6.891, 12.655, 3.013], [4.366, 7.66, 0.563], [1.703, 10.452, 13.215]], "Sb": [[5.679, 2.408, 2.233], [9.597, 6.869, 1.36], [0.155, 10.643, 1.534], [7.99, 6.861, 11.522], [3.872, 4.45, 11.638], [7.08, 2.647, 9.435], [12.829, 3.974, 10.638], [4.073, 8.13, 9.652], [13.837, 1.91, 13.857], [4.654, 4.234, 6.548], [0.689, 6.439, 8.374], [9.034, 4.605, 5.909], [9.202, 13.704, 11.981], [7.028, 9.803, 5.888]], "Te": [[7.709, 12.636, 5.667], [6.739, 12.689, 13.015], [11.197, 2.499, 5.115], [13.938, 9.432, 11.443], [12.923, 12.662, 13.909], [7.909, 9.259, 13.011], [8.43, 0.839, 2.41], [2.078, 12.673, 2.321], [3.145, 7.221, 7.049], [5.588, 5.188, 9.395], [9.541, 8.554, 5.343], [2.032, 8.393, 3.771], [13.171, 5.817, 6.064], [12.03, 6.365, 2.677], [13.337, 10.059, 5.954], [6.827, 9.916, 8.695], [3.625, 11.256, 5.842], [3.667, 1.467, 6.844], [12.229, 8.594, 13.751], [2.252, 12.922, 12.304], [11.403, 11.64, 7.081], [4.159, 4.618, 3.47], [5.586, 5.507, 13.68], [4.452, 1.25, 10.113], [6.068, 8.381, 2.476], [1.824, 9.936, 9.232], [0.299, 4.595, 13.007], [2.284, 6.759, 11.424], [3.743, 1.858, 0.2], [5.299, 12.41, 9.193], [4.795, 0.298, 3.785], [10.005, 5.454, 12.887], [12.076, 7.355, 9.82], [0.654, 13.385, 8.353], [6.664, 6.521, 6.184], [9.708, 4.192, 8.812], [10.297, 12.275, 0.721], [10.557, 1.408, 8.32], [1.868, 7.238, 1.239], [10.529, 11.445, 10.755], [0.731, 3.419, 2.957], [7.577, 2.789, 12.336], [9.433, 7.433, 9.036], [0.575, 13.873, 4.317], [10.092, 10.321, 3.264], [1.357, 3.656, 9.142], [4.295, 9.865, 13.108], [7.092, 2.558, 6.068], [12.65, 1.2, 11.397], [11.234, 2.583, 0.759], [8.344, 4.625, 2.68], [8.431, 13.794, 9.145]]}}, "run_times": ["a learned potential's quench at 0.5 K/ps in LAMMPS, 4 melts to a run, 4 runs (400 atoms): 4,497 to 5,882 s each on 4 vCPUs (AMD EPYC).", "a learned potential's quench of 6 small cells in LAMMPS (80 atoms): 298 s on 4 vCPUs (AMD EPYC).", "r²SCAN-D3 relaxation, 6 runs (77 to 80 atoms): 353 to 699 s each on 16 vCPUs (AMD EPYC, Intel Xeon).", "r²SCAN-D3 single point, 6 runs (77 to 80 atoms): 10 to 16 s each on 16 vCPUs (AMD EPYC).", "HSE06 single point, 6 runs (77 to 80 atoms): 34 to 58 s each on 16 vCPUs (AMD EPYC, Intel Xeon)."]}